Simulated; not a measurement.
{"series": "Single impacts of Ar at 15 eV on bare W(110), after adding 14.2 F per nm², along the normal", "what_changes": "the aim", "about": "These values are gathered from the members' own records, and the series may have further members that aren't given here. A pair of members is compared in the methods that have both. The methods disagree on it if two put it in opposite orders, each by more than any stated margin, and it's otherwise too close to tell if one is within that margin. Signs are counted likewise. A percentage is null where the mean size is within the margin. Agreement between methods doesn't show that they're right.", "quantities": [{"quantity": "the share of its energy that the projectile takes away, in %", "methods_and_checks": ["Each value is from one trajectory of a neutral atom into a slab at rest, by Born–Oppenheimer dynamics in VASP in the functional that is named. It hasn't been checked against measurements. The periodic cells are small, which can change what leaves and the damage. Such cells were tested against much larger ones with Ar, on a learned potential. Where either cell lost an atom off its top, both lost as many in about 70%. The counts of broken bonds differed by 28% of their mean. Bonds are judged by distance."], "members": [{"member": "a point 0.1 Å from the highest W atom", "note": "In r²SCAN: The Ar is reflected, and keeps 0.78 eV (5.2% of its energy). Knocked clear, but too slow to get away: F. Once relaxed, atoms of the slab that have moved by over 1 Å: 2 F (the deepest began 1.3 Å above the host's top). The furthest move is 1.60 Å. Bonds between its remaining atoms that are broken: 2 W–F. New ones: none. Its own record lists a doubt.", "r²SCAN": 5.2}, {"member": "a point 0.1 Å from the highest atom, which is F", "note": "In r²SCAN: The Ar is reflected, and keeps 3.18 eV (21.2% of its energy). Nothing else leaves within 158 fs. No bond is left broken or new.", "r²SCAN": 21.2}, {"member": "a point 0.1 Å from the middle of the widest gap between the top atoms", "note": "In r²SCAN: The Ar is reflected, and keeps 5.17 eV (34.4% of its energy). Nothing else leaves within 180 fs. Once relaxed, atoms of the slab that have moved by over 1 Å: 1 F (it began 1.6 Å above the host's top). The furthest move is 1.08 Å. Bonds between its remaining atoms that are broken: 1 W–F. New ones: 1 W–F (2.18 Å).", "r²SCAN": 34.4}, {"member": "point 1 of an evenly scattered sequence", "note": "In r²SCAN: The Ar is reflected, and keeps 4.88 eV (32.6% of its energy). Nothing else leaves within 299 fs. No bond is left broken or new.", "r²SCAN": 32.6}]}, {"quantity": "the projectile's greatest depth beneath the host's highest atom, in Å", "methods_and_checks": ["Each value is from one trajectory of a neutral atom into a slab at rest, by Born–Oppenheimer dynamics in VASP in the functional that is named. It hasn't been checked against measurements."], "members": [{"member": "a point 0.1 Å from the highest W atom", "note": "Its own record lists a doubt.", "r²SCAN": -2.04}, {"member": "a point 0.1 Å from the highest atom, which is F", "r²SCAN": -2.6}, {"member": "a point 0.1 Å from the middle of the widest gap between the top atoms", "r²SCAN": -1.4}, {"member": "point 1 of an evenly scattered sequence", "r²SCAN": -1.37}]}, {"quantity": "the greatest kinetic energy of any of the slab's atoms, in eV", "methods_and_checks": ["Each value is from one trajectory of a neutral atom into a slab at rest, by Born–Oppenheimer dynamics in VASP in the functional that is named. It hasn't been checked against measurements."], "members": [{"member": "a point 0.1 Å from the highest W atom", "note": "Its own record lists a doubt.", "r²SCAN": 3.63}, {"member": "a point 0.1 Å from the highest atom, which is F", "r²SCAN": 4.63}, {"member": "a point 0.1 Å from the middle of the widest gap between the top atoms", "r²SCAN": 2.6}, {"member": "point 1 of an evenly scattered sequence", "r²SCAN": 3.35}]}, {"quantity": "the potential energy at the step with the greatest force on the projectile, in eV", "methods_and_checks": ["Single points in VASP on structures from one r²SCAN trajectory for each member, counted from the slab at rest and the projectile far away. All the methods share those structures, and what an impact leaves is partly chance, so their agreement doesn't make a jump between members a trend. No such energy has been checked against a measurement."], "members": [{"member": "a point 0.1 Å from the highest W atom", "note": "Its own record lists a doubt.", "r²SCAN": 6.3, "r²SCAN+rVV10": 6.11, "PBEsol": 5.84, "RPBE": 6.97}, {"member": "a point 0.1 Å from the highest atom, which is F", "r²SCAN": 6.45, "r²SCAN+rVV10": 6.29, "PBEsol": 6.07, "RPBE": 6.88}, {"member": "a point 0.1 Å from the middle of the widest gap between the top atoms", "r²SCAN": 10.2, "r²SCAN+rVV10": 9.92, "PBEsol": 9.53, "RPBE": 11.48}, {"member": "point 1 of an evenly scattered sequence", "r²SCAN": 8.94, "r²SCAN+rVV10": 8.65, "PBEsol": 8.2, "RPBE": 9.88}], "agreement": {"margin": 0.2, "all methods": {"on_each_member's_sign": {"agree": 4, "disagree": 0}, "on_each_pair's_order": {"agree": 5, "disagree": 0, "too_close_to_tell": 1}}, "r²SCAN+rVV10 against r²SCAN": {"on_each_member's_sign": {"agree": 4, "disagree": 0}, "on_each_pair's_order": {"agree": 5, "disagree": 0, "too_close_to_tell": 1}, "mean_difference": -0.23, "mean_absolute_difference_as_percent_of_the_mean_size": 2.9, "mean_absolute_difference_in_changes_between_members_as_percent_of_their_mean_size": 3.4}, "PBEsol against r²SCAN": {"on_each_member's_sign": {"agree": 4, "disagree": 0}, "on_each_pair's_order": {"agree": 5, "disagree": 0, "too_close_to_tell": 1}, "mean_difference": -0.562, "mean_absolute_difference_as_percent_of_the_mean_size": 7.1, "mean_absolute_difference_in_changes_between_members_as_percent_of_their_mean_size": 9.1}, "RPBE against r²SCAN": {"on_each_member's_sign": {"agree": 4, "disagree": 0}, "on_each_pair's_order": {"agree": 5, "disagree": 0, "too_close_to_tell": 1}, "mean_difference": 0.83, "mean_absolute_difference_as_percent_of_the_mean_size": 10.4, "mean_absolute_difference_in_changes_between_members_as_percent_of_their_mean_size": 19.9}}}]}